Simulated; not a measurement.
{"formula": "Zn3B7O13F", "space_group": "R3c", "property": "Bader charges", "method": {"name": "r²SCAN, with Bader's analysis of the density", "program": "our DFT code", "known_error": "In our tests on over 100 crystals, our DFT code's and VASP's mean charges of an element differed by 0.01 e in the median, and by about 0.3 e at most, in perchlorates, where our DFT code's match a calculation with all the electrons."}, "notes": ["A Bader charge is not an oxidation state: in a salt it's usually smaller, and in an alloy it also counts how the atoms share the space.", "Our own script averages the atoms' charges, and gives any maximum of the density on a bond between two like atoms of a non-metal or metalloid to those atoms.", "The remaining notes are on the crystal's structure and ground state.", "The gap in r²SCAN is typically 20 to 30% too narrow, by our tests."], "structure": {"cell": {"a": 8.462, "c": 21.126}, "sites": [["Zn", "18b", 0.0554, 0.5275, 0], ["B", "6a", 0, 0, 0.111], ["B", "18b", 0.0055, 0.5025, 0.2575], ["B", "18b", 0.1026, 0.2053, 0.9791], ["O", "6a", 0, 0, 0.4965], ["O", "18b", 0.0232, 0.2223, 0.9203], ["O", "18b", 0.0246, 0.4364, 0.6956], ["O", "18b", 0.0661, 0.3733, 0.1376], ["O", "18b", 0.1625, 0.0024, 0.6129], ["F", "6a", 0, 0, 0.3033]], "relaxed_in": "r²SCAN", "starting_structure": "a guess, made by putting other elements into another crystal's structure, and relaxing or resizing it with learned potentials"}, "values": {"mean_charges_e": {"Zn": 1.44, "B": 2.44, "O": -1.58, "F": -0.79}, "mean_basin_volumes_Å3": {"Zn": 10.8, "B": 1.2, "O": 12.2, "F": 16.1}}, "ground_state": {"method": "r²SCAN", "program": "our DFT code", "energy_above_hull_meV_per_atom": 0, "magnetic_order": "none"}, "run_times": {"this_property": ["Our DFT code, r²SCAN single point with Bader charges (48 atoms, 108 k-points): 33 s on 16 vCPUs (AMD EPYC)."]}}